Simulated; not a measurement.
{"property": "local vibrational modes of a defect", "host": "monoclinic HfO₂", "formula": "HfO2", "defect": "In on a site of Hf paired with Si on a site of Hf", "symbol": "In_Hf–Si_Hf", "charge": "-1", "space_group_of_the_host": "P2_1/c", "series": ["Local modes of Si on a site of Hf paired with another defect, in monoclinic HfO₂", "Local modes of In_Hf–Si_Hf in monoclinic HfO₂, by charge", "Local modes of In_Hf–Si_Hf(-1) across hosts"], "method": "Every value is calculated by DFT, and not measured, in the plane-wave PAW program VASP 6.6.1, and is in the meta-GGA r²SCAN unless it's under another method's name. The cell has 96 sites, on the lattice of r²SCAN in our DFT code, with one mean-value k-point, a cutoff of 500 eV and the PAW files Hf_sv_GW, In_d, O_GW_new and Si. Its charge has a uniform background, and its forces no correction for that. Each run began with a rough one in PBEsol, from neutral atoms, whose mismatch in charge can set off a BRMIX warning there. The form and spin that it starts from were the lowest at this charge in HSE06, in a search of many sites, shapes and spins in our DFT code, on an earlier build, in which this charge is stable for some Fermi levels. That leaves out states whose carrier spreads into the host's bands. Such a search misses a lower form in about 4% of cases. r²SCAN relaxed that start, and moved the light atom (Si#1) by ±0.02 Å along three axes. The other force constants began as the perfect supercell's in r²SCAN, with guessed springs for new bonds. Those that a local mode needs were then calculated, by further moves along it, until at least 95% of it lay along calculated moves. That analysis is by our own code. To compare methods, the screened hybrid HSE06 and the GGAs PBEsol and RPBE were each set to relax the defect in that cell, and to move it there along the highest of those modes, up to three (only the highest of a degenerate set), allowing for a small change in their shape. All keep that one lattice. Each method's own would change its values. There is no dispersion term, spin–orbit coupling, temperature or zero-point expansion of the lattice.", "lab_check": "For modes of heavier atoms, r²SCAN passed a check against 45 measured lines in semiconductors, with none in an oxide. It found no mode for one. Its harmonic values of the rest were 2.0% off on average and 9% at worst, and its changes between defects in one host were 8% off, with the right sign in 269 of the 270 that were over 3%. HSE06 was about 2% off, and PBEsol and RPBE 3 to 4% too low. Over both H and heavier atoms, 45 isotope shifts were 4.6% off. Most of the measured lines were read in abstracts, reviews and tables, and no mode in a gap of the host's bands was among them.", "known_error": "In 95 defects in oxides, nitrides and other crystals with wide gaps, a cell of about twice this size changed local modes by 0.5% on average and 2.6% at most, but for one that relaxed otherwise. A 2×2×2 k-mesh changed those of about 120 defects by 0.2% on average and 3% at most. Harder PAW files at 950 eV changed 115 defects' modes by 0.5% on average and 7% at most. Moving every atom changed three defects' by at most 0.2%. A mode near a band's edge can count as local in one cell and not in another, and one can be missed if it's weakly localised, above all in a gap, or if it lies mostly on a displaced neighbour. Under 1,000 cm⁻¹ HSE06's values, which come from its forces, are now and then rough. ", "definitions": "A local mode here lies outside the perfect crystal's phonon bands (over 1% above their top, or in a gap and 2.5% clear of them), and has at least 30% of its kinetic energy on the light atoms and their neighbours. The defect's other atoms may have modes of their own, which are given apart, and only where they were calculated and lie over 2% above the bands. The point group is that of the atoms within about 3 Å of the defect, to 0.05 Å. Modes that it makes degenerate are given as one, at their mean, since the cell's shape and its k-points can split them, and can lower the point group too. Wavenumbers are harmonic unless they're called anharmonic, and are for each element's commonest isotope. Whether a mode shows in infrared absorption or Raman scattering isn't calculated. A light atom's force constants and own wavenumbers are with every other atom held, along its three principal axes, and aren't lines of a spectrum. Its quartiles are those of the wavenumbers among which its kinetic energy along that axis is shared once all atoms move. Inside the host's bands these are rough, since they rest mostly on the perfect crystal's force constants, and are no sharp lines. A small v is a vacancy.", "structure_in_r²SCAN": {"shape": "One In lies on a 7-fold site of Hf, with 7 O at 2.09 to 2.37 Å. One Si lies 0.56 Å from a 7-fold site of Hf, with 4 O at 1.63 to 1.70 Å. Those two atoms are 2.97 Å apart.", "point_group": "C1", "atoms_Å": {"Si#1": "0.000 0.000 0.000", "O#2": "-1.262 0.999 -0.266", "O#3": "-0.600 -1.369 0.730", "O#4": "0.045 -0.618 -1.583", "O#5": "1.036 0.945 0.968", "In#6": "-1.882 0.315 -2.276"}, "largest_force_left_eV/Å": 0.006}, "electrons_in_r²SCAN": {"net_spin_μB": 0, "least_gap_within_one_spin_at_the_k_point_eV": 4.75, "energies_of_other_net_spins_above_it_unrelaxed_eV": {"2 μB": 4.78}}, "top_of_the_host's_phonon_bands_in_r²SCAN": "820 cm⁻¹, from the force constants of a perfect cell of 144 sites. Those lack the long-range field of the longest longitudinal optical waves, which may lie higher, or in a gap. Without that field a gap among the optical bands can also close, and a mode in it then isn't listed.", "local_modes": [{"r²SCAN_wavenumber_cm⁻¹": 964, "degeneracy": 1, "lies": "18% above the host's phonon bands", "motion": "It mainly stretches O#2–Si#1.", "shares_of_its_kinetic_energy": {"O#2": 0.74, "Si#1": 0.18, "O#4": 0.03}, "moves_for_a_longest_of_1": {"Si#1": "0.27 -0.23 0.09", "O#2": "-0.74 0.68 -0.01", "O#3": "-0.01 -0.05 0.04", "O#4": "0.07 -0.11 -0.16", "O#5": "0.03 0.03 0.03"}, "changes_of_bonds_with_those_moves": {"Si#1–O#2": 1.35, "Si#1–O#4": 0.19}, "isotopes_in_r²SCAN": [{"change": "³⁰Si in place of ²⁸Si at Si#1", "wavenumber_cm⁻¹": 959, "shift_cm⁻¹": -5.5}, {"change": "¹⁸O in place of ¹⁶O at O#2", "wavenumber_cm⁻¹": 924, "shift_cm⁻¹": -40.2}], "by_method_cm⁻¹": {"r²SCAN": 964, "HSE06": 965, "PBEsol": 932, "RPBE": 948}, "methods'_range_as_%_of_their_mean": 3.5}, {"r²SCAN_wavenumber_cm⁻¹": 862, "degeneracy": 1, "lies": "5% above the host's phonon bands, but so near them that the longest longitudinal optical waves, which the cell lacks, may reach it", "motion": "It mainly stretches O#3–Si#1.", "shares_of_its_kinetic_energy": {"O#3": 0.55, "Si#1": 0.23, "O#4": 0.08}, "moves_for_a_longest_of_1": {"Si#1": "0.11 0.47 -0.07", "O#2": "-0.02 0.04 0.03", "O#3": "-0.29 -0.78 0.56", "O#4": "0.11 -0.18 -0.32", "O#5": "-0.04 -0.07 -0.02"}, "changes_of_bonds_with_those_moves": {"Si#1–O#2": -0.18, "Si#1–O#3": 1.45, "Si#1–O#4": 0.47, "Si#1–O#5": -0.36}, "isotopes_in_r²SCAN": [{"change": "³⁰Si in place of ²⁸Si at Si#1", "wavenumber_cm⁻¹": 856, "shift_cm⁻¹": -6.5}, {"change": "¹⁸O in place of ¹⁶O at O#3", "wavenumber_cm⁻¹": 838, "shift_cm⁻¹": -23.8}], "by_method_cm⁻¹": {"r²SCAN": 862, "HSE06": 868, "PBEsol": 831, "RPBE": 837}, "methods'_range_as_%_of_their_mean": 4.3}], "light_atoms_in_r²SCAN": [{"atom": "Si#1", "neighbours_Å": {"O#2": 1.631, "O#3": 1.663, "O#4": 1.7, "O#5": 1.704}, "principal_axes": [{"axis": "-0.53 0.73 -0.44", "force_constant_eV/Å²": 40.5, "own_wavenumber_cm⁻¹": 628, "quartiles_cm⁻¹": [370, 540, 860]}, {"axis": "-0.49 -0.68 -0.55", "force_constant_eV/Å²": 36.6, "own_wavenumber_cm⁻¹": 596, "quartiles_cm⁻¹": [370, 540, 750]}, {"axis": "0.70 0.07 -0.71", "force_constant_eV/Å²": 28.0, "own_wavenumber_cm⁻¹": 522, "quartiles_cm⁻¹": [280, 440, 660]}]}], "bonds_by_method_Å": {"mean from Si#1 to O#2 and O#3": {"r²SCAN": 1.647, "HSE06": 1.646, "PBEsol": 1.66, "RPBE": 1.658}}, "host_crystal": {"primitive_cell_Å": ["5.1136 0.0000 -0.0068", "0.0000 5.1816 0.0000", "-0.8647 0.0000 5.2237"], "supercell_matrices": {"96 sites": [[0, 0, -2], [2, 0, 1], [-1, -2, 0]]}}, "run_times": ["r²SCAN relaxation, force constants and local modes, in VASP, in the small cell (96 atoms): 3,613 s on 16 vCPUs (AMD EPYC).", "HSE06 relaxation and displacements, in VASP, in the small cell (96 atoms): 5,810 s on 32 vCPUs (Intel Xeon).", "PBEsol relaxation and displacements, in VASP, in the small cell (96 atoms): 1,038 s on 16 vCPUs (AMD EPYC).", "RPBE relaxation and displacements, in VASP, in the small cell (96 atoms): 924 s on 16 vCPUs (AMD EPYC).", "r²SCAN single point at another spin, in VASP, in the small cell (96 atoms): 264 s on 32 vCPUs (AMD EPYC)."]}